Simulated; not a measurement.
{"subject": "Diffusion of B along the Σ19 (116)[1-10] symmetric tilt boundary of W (bcc)", "series": ["Solutes and the host's own atoms diffusing along the Σ19 (116)[1-10] symmetric tilt boundary of W (bcc), in which the moving element changes", "Diffusion of B along grain boundaries of W (bcc), in which the boundary changes", "Diffusion of B along the Σ19 (116)[1-10] symmetric tilt boundary of metals, in which the host changes"], "method": "Plane-wave PAW r²SCAN, at a cutoff of 330 eV, with no spin–orbit coupling, zero-point energy, tunnelling or entropy. The periodic cell has 100 sites and one defect, 8.2 Å from its images. Its size is fixed, as are the atoms at its second boundary, 13.2 Å away. The perfect crystal's cell has 128 sites, and meshes that are about as dense. A learned potential proposed the defect's forms and the hops between them, some of several atoms at once, within about 4.5 Å of the boundary. An optimiser of ours then relaxed on r²SCAN's forces the forms that might be lowest, and the forms and saddles of the lowest routes, aiming at 0.03 eV/Å, on 6 k-points and with a Gaussian smearing of 0.25 eV. Those runs had no spin. Hops in which atoms pass from site to site in a ring round the cell were left out. Each relaxed hop was traced from end to end, in steps that move no atom by more than about 1 Å, so a short one may have no points but its ends and its top. No frequencies were calculated. Each energy is a single point on 33 k-points, with a search for lower electronic states, extrapolated from a smearing of 0.15 eV. There the program solves a few k-points and interpolates to the rest, and the search's trials take a coarser mesh. The other methods are such single points on r²SCAN's deciding structures, on 33 k-points, scaled to their own volume of W: PBEsol (330 eV, lengths × 0.9952) and RPBE (330 eV, lengths × 1.0091). Lengths, charges and moments are r²SCAN's. A route is a chain of hops that carries B on without end, at least partly along the named direction, and its migration barrier is its highest point over that defect's lowest form. Each activation energy counts from the lowest state in its own cell, so where the boundary binds the mover it can have a higher one than the crystal and still carry more. An activation energy adds the cost of forming that defect from the lowest state of B in the same cell, with the host's atoms taken from or given to the perfect crystal. B was made to travel only as an interstitial.", "known_errors": "In random cases without a gap, a second search, twice as hard and on another potential, changed the easiest direction's value by 0.03 eV on average (2% of the mean value), and by over 0.1 eV in 4 of 32, and the other direction's by 0.02 eV on average (1% of the mean value), and by over 0.1 eV in 3 of 32. In tests, mostly of metals' grain boundaries, a new search in a cell of about twice the area changed the easiest direction's value by 0.15 eV on average (8% of the mean value), and by over 0.1 eV in 7 of 12, and the other direction's by 0.13 eV on average (6% of the mean value), and by over 0.1 eV in 3 of 11. One ordered boundary or interface at 0 K isn't a real one, which is more disordered and has many routes.", "lab_check": "This sort missed its lab check, of activation energies in metals. Differences between guests in one metal were off by 0.41 eV, or 148% of their measured size. Differences between metals' self-diffusion were off by 0.50 eV, or 54% of their measured size. Most guests' measurements are of the triple product, which includes segregation, and were compared with the route's top over the guest in the perfect crystal. The median of three of our higher-energy boundaries stood for a polycrystal. Each was taken in its easiest direction, though a real polycrystal needs the harder ones too.", "clean_boundary": {"method": "r²SCAN", "crystal": "bcc", "sigma": 19, "disorientation_deg": 26.53, "energy_J_m2": 2.741, "excess_volume_A": 0.34, "work_of_separation_J_m2": 5.56, "roomiest_hole_radius_A": 2.26, "roomiest_hole_radius_in_the_bulk_A": 1.77, "repeat_in_coincidence_cells": 1, "found_by": "A search of 2,143 trials on interatomic potentials, ranked by the learned PET-MAD, varied the grains' slide, the boundary's number of atoms and its repeat, at the crystal's composition. r²SCAN relaxed the lowest candidates, and this is the lowest of those that ended soundly, or the simplest that ties with it."}, "doubts": ["Some of these results are doubtful; see the notes after them."], "in_the_perfect_crystal": [{"defect": "B on a site", "searched": {"PET-MAD": {"starts": 5, "forms": 1}, "r²SCAN": {"forms": 1}}, "forms": [{"form": "A", "B": {"neighbours_A": {"W": [2.35, 2.35, 2.35, 2.35, 2.43]}, "next_atom_beyond_those_A": 3.24, "Voronoi_volume_A3": 14.9, "from_the_nearest_W_site_A": 0.78, "Bader_charge_e": -0.78}, "over_the_lowest_form_eV": {"r²SCAN": 0.0}}], "lowest_form_over_the_lowest_state_of_B_here_eV": {"r²SCAN": 0.6, "PBEsol": 0.4, "RPBE": 0.55}}, {"defect": "B as an interstitial", "searched": {"PET-MAD": {"starts": 18, "forms": 1, "paths": 9}, "r²SCAN": {"forms": 1, "paths": 1}}, "forms": [{"form": "A", "B": {"neighbours_A": {"W": [1.97, 1.97, 2.21, 2.21, 2.21, 2.21]}, "next_atom_beyond_those_A": 3.55, "Voronoi_volume_A3": 9.6, "Bader_charge_e": -1.28}, "over_the_lowest_form_eV": {"r²SCAN": 0.0}}], "lowest_form_over_the_lowest_state_of_B_here_eV": {"r²SCAN": 0.0, "PBEsol": 0.0, "RPBE": 0.0}, "main_hops": [{"hop": 1, "between_forms": ["A", "A"], "atoms_that_move_A": [["B", 1.58]], "B_at_the_top": {"neighbours_A": {"W": [2.03, 2.03, 2.03, 2.03]}, "next_atom_beyond_those_A": 2.79, "Voronoi_volume_A3": 10.5, "Bader_charge_e": -0.98}, "top_over_its_two_ends_eV": {"r²SCAN": [1.7, 1.7]}, "top_over_the_lowest_form_eV": {"r²SCAN": 1.7}}], "lowest_route_in_any_direction": {"hops_in_a_repeat": 2, "repeat_A": 3.17, "highest_hop": 1, "migration_barrier_eV": {"r²SCAN": 1.7, "PBEsol": 1.6, "RPBE": 1.57}}}], "at_the_boundary": [{"defect": "B on a site", "searched": {"PET-MAD": {"starts": 33, "forms": 16}, "r²SCAN": {"forms": 2}}, "forms": [{"form": "A", "B": {"height_A": 0.54, "neighbours_A": {"W": [2.35, 2.45, 2.53, 2.54, 2.54, 2.56, 2.56, 2.69, 2.77]}, "next_atom_beyond_those_A": 3.19, "Voronoi_volume_A3": 12.9, "from_the_nearest_W_site_A": 0.12, "Bader_charge_e": -0.98}, "over_the_lowest_form_eV": {"r²SCAN": 0.0}}], "lowest_form_over_the_lowest_state_of_B_here_eV": {"r²SCAN": 1.07, "PBEsol": 0.94, "RPBE": 1.01}}, {"defect": "B as an interstitial", "searched": {"PET-MAD": {"starts": 122, "forms": 78, "paths": 672}, "r²SCAN": {"forms": 17, "paths": 14, "further_tops_looked_at": 12}}, "forms": [{"form": "A", "B": {"height_A": 0.5, "neighbours_A": {"W": [2.29, 2.29, 2.32, 2.32, 2.37, 2.37, 2.38]}, "next_atom_beyond_those_A": 3.27, "Voronoi_volume_A3": 11.7, "Bader_charge_e": -1.15}, "host_atoms_well_off_their_sites": 2, "over_the_lowest_form_eV": {"r²SCAN": 0.0}}, {"form": "B", "B": {"height_A": 0.51, "neighbours_A": {"W": [2.29, 2.3, 2.32, 2.32, 2.37, 2.37, 2.39]}, "next_atom_beyond_those_A": 3.26, "Voronoi_volume_A3": 11.8, "Bader_charge_e": -1.14}, "over_the_lowest_form_eV": {"r²SCAN": 0.04}}, {"form": "C", "B": {"height_A": 2.03, "neighbours_A": {"W": [2.26, 2.29, 2.35, 2.35, 2.35, 2.43, 2.5]}, "next_atom_beyond_those_A": 3.16, "Voronoi_volume_A3": 12.1, "Bader_charge_e": -1.09}, "host_atoms_well_off_their_sites": 2, "over_the_lowest_form_eV": {"r²SCAN": 0.61}}, {"form": "D", "B": {"height_A": 3.72, "neighbours_A": {"W": [2.21, 2.25, 2.25, 2.27, 2.28, 2.28]}, "next_atom_beyond_those_A": 3.32, "Voronoi_volume_A3": 11.8, "Bader_charge_e": -1.2}, "host_atoms_well_off_their_sites": 3, "over_the_lowest_form_eV": {"r²SCAN": 1.55}}, {"form": "E", "B": {"height_A": 2.08, "neighbours_A": {"W": [2.01, 2.04, 2.2, 2.22, 2.22, 2.24]}, "next_atom_beyond_those_A": 3.38, "Voronoi_volume_A3": 10.1, "Bader_charge_e": -1.31}, "host_atoms_well_off_their_sites": 2, "over_the_lowest_form_eV": {"r²SCAN": 2.59}}, {"form": "F", "B": {"height_A": 1.68, "neighbours_A": {"W": [2.23, 2.28, 2.29, 2.31, 2.46, 2.51, 2.59, 2.61]}, "next_atom_beyond_those_A": 3.26, "Voronoi_volume_A3": 11.9, "Bader_charge_e": -1.03}, "host_atoms_well_off_their_sites": 3, "over_the_lowest_form_eV": {"r²SCAN": 2.66}}, {"form": "G", "B": {"height_A": 2.28, "neighbours_A": {"W": [2.35, 2.39, 2.42, 2.47, 2.5, 2.56, 2.63, 2.77]}, "next_atom_beyond_those_A": 3.16, "Voronoi_volume_A3": 13.5, "Bader_charge_e": -0.96}, "host_atoms_well_off_their_sites": 3, "over_the_lowest_form_eV": {"r²SCAN": 2.66}}, {"form": "H", "B": {"height_A": 2.13, "neighbours_A": {"W": [2.07, 2.08, 2.1, 2.11, 2.29, 2.36]}, "next_atom_beyond_those_A": 3.34, "Voronoi_volume_A3": 10.5, "Bader_charge_e": -1.15}, "host_atoms_well_off_their_sites": 3, "over_the_lowest_form_eV": {"r²SCAN": 2.73}}], "lowest_form_over_the_lowest_state_of_B_here_eV": {"r²SCAN": 0.0, "PBEsol": 0.0, "RPBE": 0.0}, "main_hops": [{"hop": 1, "between_forms": ["C", "A"], "atoms_that_move_A": [["B", 2.72]], "B_at_the_top": {"height_A": 1.36, "neighbours_A": {"W": [2.14, 2.17, 2.25, 2.28, 2.58]}, "next_atom_beyond_those_A": 2.94, "Voronoi_volume_A3": 13.9, "Bader_charge_e": -0.82}, "top_over_its_two_ends_eV": {"r²SCAN": [0.91, 1.52]}, "top_over_the_lowest_form_eV": {"r²SCAN": 1.52}}, {"hop": 2, "between_forms": ["F", "G"], "atoms_that_move_A": [["B", 1.23], ["W", 1.06], ["W", 0.98]], "B_at_the_top": {"height_A": 1.71, "neighbours_A": {"W": [2.28, 2.36, 2.38, 2.42, 2.45, 2.53, 2.57, 2.61]}, "next_atom_beyond_those_A": 3.22, "Voronoi_volume_A3": 12.7, "Bader_charge_e": -1.01}, "top_over_its_two_ends_eV": {"r²SCAN": [0.51, 0.5]}, "top_over_the_lowest_form_eV": {"r²SCAN": 3.16}}, {"hop": 3, "between_forms": ["E", "D"], "atoms_that_move_A": [["B", 2.57], ["W", 1.3]], "B_at_the_top": {"height_A": 2.08, "neighbours_A": {"W": [2.06, 2.06, 2.15, 2.21, 2.21, 2.26]}, "next_atom_beyond_those_A": 3.47, "Voronoi_volume_A3": 10.3, "Bader_charge_e": -1.26}, "top_over_its_two_ends_eV": {"r²SCAN": [0.63, 1.66]}, "top_over_the_lowest_form_eV": {"r²SCAN": 3.21}}, {"hop": 4, "between_forms": ["E", "H"], "atoms_that_move_A": [["B", 1.58]], "B_at_the_top": {"height_A": 1.97, "neighbours_A": {"W": [2.09, 2.1, 2.12, 2.13, 2.36, 2.61]}, "next_atom_beyond_those_A": 2.91, "Voronoi_volume_A3": 10.9, "Bader_charge_e": -0.97}, "top_over_its_two_ends_eV": {"r²SCAN": [0.78, 0.64]}, "top_over_the_lowest_form_eV": {"r²SCAN": 3.37}}, {"hop": 5, "between_forms": ["C", "G"], "atoms_that_move_A": [["B", 2.84], ["W", 2.69], ["W", 1.35]], "B_at_the_top": {"height_A": 1.63, "neighbours_A": {"W": [2.15, 2.22, 2.25, 2.26, 2.37]}, "next_atom_beyond_those_A": 3.15, "Voronoi_volume_A3": 14.2, "Bader_charge_e": -0.85}, "top_over_its_two_ends_eV": {"r²SCAN": [3.26, 1.2]}, "top_over_the_lowest_form_eV": {"r²SCAN": 3.86}}], "lowest_route_along_[1-10]": {"hops_in_a_repeat": 2, "repeat_A": {"[1-10]": 4.48, "[33-1]": 0.0}, "highest_hop": 1, "migration_barrier_eV": {"r²SCAN": 1.52, "PBEsol": 1.51, "RPBE": 1.4}}, "lowest_route_along_[33-1]": {"hops_in_a_repeat": 6, "repeat_A": {"[1-10]": 0.0, "[33-1]": 6.91}, "highest_hop": 5, "migration_barrier_eV": {"r²SCAN": 3.86, "PBEsol": 3.68, "RPBE": 3.46}}}], "result": {"in the perfect crystal": {"carried_in_r²SCAN_by": "B as an interstitial", "activation_energy_eV": {"r²SCAN": 1.7, "PBEsol": 1.6, "RPBE": 1.57}}, "along [1-10]": {"carried_in_r²SCAN_by": "B as an interstitial", "activation_energy_eV": {"r²SCAN": 1.52, "PBEsol": 1.51, "RPBE": 1.4}}, "along [33-1]": {"carried_in_r²SCAN_by": "B as an interstitial", "activation_energy_eV": {"r²SCAN": 3.86, "PBEsol": 3.68, "RPBE": 3.46}}, "segregation_energy_eV_negative_if_bound": {"r²SCAN": -4.13, "PBEsol": -4.04, "RPBE": -3.75}, "easiest_top_over_the_lowest_state_in_the_perfect_crystal_eV": {"r²SCAN": -2.61, "PBEsol": -2.52, "RPBE": -2.35}, "easiest_direction_less_the_perfect_crystal_eV": {"r²SCAN": -0.18, "PBEsol": -0.09, "RPBE": -0.17}, "agreement": "The methods agree on the sign. In r²SCAN, PBEsol and RPBE the activation energy is lower along the boundary. They span 0.09 eV, or 50% of the largest.", "with_the_segregation_energy_counted": {"about": "That difference plus the segregation energy is the change in the activation energy of the flux of B, while it's dilute and in equilibrium with the perfect crystal. A strongly bound one soon fills its sites, and then gains less.", "easiest_direction_less_the_perfect_crystal_eV": {"r²SCAN": -4.31, "PBEsol": -4.13, "RPBE": -3.91}, "agreement": "The methods agree on the sign. In r²SCAN, PBEsol and RPBE that flux has a lower activation energy along the boundary. They span 0.40 eV, or 9% of the largest."}, "log10_rates": {"about": "The common logarithm of (kT/h) exp(−E/kT), per second, with that activation energy as E. The prefactor is assumed, and entropies and correlation are left out, so it may be off by a few powers of ten.", "at_100_C": {"easiest direction": {"r²SCAN": -7.6, "PBEsol": -7.5, "RPBE": -6.0, "spread": 1.6}, "perfect crystal": {"r²SCAN": -10.1, "PBEsol": -8.7, "RPBE": -8.3, "spread": 1.8}}, "at_400_C": {"easiest direction": {"r²SCAN": 1.8, "PBEsol": 1.8, "RPBE": 2.7, "spread": 0.9}, "perfect crystal": {"r²SCAN": 0.4, "PBEsol": 1.2, "RPBE": 1.4, "spread": 1.0}}}}, "structures": {"of": "B as an interstitial, at the boundary, relaxed in r²SCAN", "cell_A": [[4.4816, 6.9066, 0.0], [-4.4816, 6.9066, 0.0], [0.0, 0.0, 26.3751]], "boundary_at_z_A": 13.19, "symbols": "W W W W W W W W W W W W W W W W W W W W W W W W W W W W W W W W W W W W W W W W W W W W W W W W W W W W W W W W W W W W W W W W W W W W W W W W W W W W W W W W W W W W W W W W W W W W W W W W W W W W B", "lowest_form_A": [[3.36, 4.74, 0.91], [1.12, 0.14, 1.13], [3.36, 2.19, 1.66], [3.36, 4.65, 24.53], [1.12, 2.42, 25.36], [3.36, 0.31, 25.9], [1.12, 5.02, 25.92], [3.36, 11.64, 0.91], [1.12, 7.05, 1.13], [3.36, 9.09, 1.66], [3.36, 11.56, 24.53], [1.12, 9.33, 25.36], [3.36, 7.21, 25.9], [1.12, 11.92, 25.92], [1.12, 4.36, 2.3], [3.36, 6.61, 2.75], [1.12, 1.85, 3.22], [3.36, 4.01, 3.82], [1.12, 6.22, 4.28], [3.36, 1.48, 4.81], [1.12, 3.67, 5.32], [3.36, 5.84, 5.84], [1.12, 1.12, 6.33], [3.36, 3.3, 6.86], [1.12, 5.48, 7.36], [3.36, 0.74, 7.89], [1.12, 2.94, 8.36], [3.36, 5.1, 8.93], [1.12, 0.34, 9.42], [3.36, 2.6, 9.88], [1.12, 4.78, 10.48], [3.37, 6.8, 11.01], [1.12, 2.26, 11.3], [3.38, 4.41, 13.16], [1.12, 6.55, 12.65], [3.39, 1.83, 12.65], [1.12, 2.22, 14.04], [3.36, 6.85, 14.4], [1.12, 4.75, 14.91], [3.36, 2.57, 15.5], [1.12, 0.34, 15.95], [3.37, 5.08, 16.44], [1.12, 2.9, 17.0], [3.36, 0.71, 17.5], [1.12, 5.44, 17.99], [3.36, 3.26, 18.52], [1.12, 1.07, 19.03], [3.36, 5.8, 19.54], [1.12, 3.61, 20.05], [3.36, 1.43, 20.59], [1.12, 6.15, 21.08], [3.36, 3.96, 21.57], [1.12, 1.78, 22.13], [3.36, 6.52, 22.63], [1.12, 4.3, 23.07], [3.36, 2.13, 23.73], [1.12, 0.01, 24.17], [1.12, 11.26, 2.3], [3.36, 13.52, 2.75], [1.12, 8.76, 3.22], [3.36, 10.92, 3.82], [1.12, 13.13, 4.28], [3.36, 8.39, 4.81], [1.12, 10.57, 5.31], [3.36, 12.75, 5.84], [1.12, 8.03, 6.33], [3.36, 10.2, 6.86], [1.12, 12.39, 7.36], [3.36, 7.65, 7.89], [1.12, 9.86, 8.36], [3.36, 12.01, 8.93], [1.12, 7.28, 9.41], [3.36, 9.5, 9.88], [1.12, 11.68, 10.51], [3.35, 13.71, 11.01], [1.12, 9.14, 11.28], [3.35, 11.32, 13.16], [1.12, 13.52, 12.65], [3.33, 8.73, 12.65], [1.12, 9.11, 14.05], [3.36, 13.76, 14.4], [1.12, 11.65, 14.84], [3.36, 9.48, 15.5], [1.12, 7.26, 15.95], [3.35, 11.99, 16.44], [1.12, 9.82, 17.0], [3.36, 7.62, 17.5], [1.12, 12.35, 17.99], [3.36, 10.17, 18.52], [1.12, 7.98, 19.03], [3.36, 12.7, 19.54], [1.12, 10.51, 20.05], [3.36, 8.33, 20.59], [1.12, 13.06, 21.08], [3.36, 10.86, 21.57], [1.12, 8.69, 22.13], [3.36, 13.43, 22.63], [1.12, 11.21, 23.07], [3.36, 9.04, 23.73], [1.12, 6.91, 24.17], [1.12, 4.18, 12.69]], "top_of_the_easiest_route_A": [[3.36, 4.74, 0.91], [1.12, 0.14, 1.13], [3.36, 2.19, 1.66], [3.36, 4.65, 24.53], [1.12, 2.42, 25.36], [3.36, 0.31, 25.9], [1.12, 5.02, 25.92], [3.36, 11.64, 0.91], [1.12, 7.05, 1.13], [3.36, 9.09, 1.66], [3.36, 11.56, 24.53], [1.12, 9.33, 25.36], [3.36, 7.21, 25.9], [1.12, 11.92, 25.92], [1.11, 4.34, 2.3], [3.35, 6.59, 2.74], [1.1, 1.83, 3.22], [3.34, 3.99, 3.81], [1.1, 6.19, 4.26], [3.34, 1.45, 4.8], [1.09, 3.63, 5.3], [3.33, 5.8, 5.82], [1.09, 1.08, 6.32], [3.32, 3.25, 6.84], [1.07, 5.44, 7.34], [3.32, 0.7, 7.88], [1.07, 2.88, 8.32], [3.32, 5.04, 8.93], [1.08, 0.26, 9.4], [3.32, 2.52, 9.83], [0.96, 4.71, 10.4], [3.33, 6.72, 11.08], [1.07, 2.11, 11.21], [3.59, 4.52, 13.43], [1.13, 6.61, 12.68], [3.37, 1.97, 12.63], [1.16, 2.3, 14.03], [3.42, 6.96, 14.44], [1.17, 4.81, 14.88], [3.42, 2.62, 15.52], [1.18, 0.42, 15.95], [3.42, 5.15, 16.49], [1.17, 2.96, 17.01], [3.41, 0.77, 17.51], [1.17, 5.49, 18.0], [3.4, 3.3, 18.54], [1.16, 1.11, 19.04], [3.4, 5.84, 19.57], [1.15, 3.64, 20.06], [3.39, 1.46, 20.6], [1.15, 6.18, 21.09], [3.38, 3.98, 21.58], [1.14, 1.8, 22.14], [3.38, 6.54, 22.64], [1.13, 4.31, 23.07], [3.37, 2.14, 23.74], [1.13, 0.01, 24.17], [1.11, 11.25, 2.3], [3.35, 13.5, 2.74], [1.1, 8.74, 3.22], [3.34, 10.89, 3.81], [1.1, 13.1, 4.27], [3.34, 8.36, 4.8], [1.09, 10.54, 5.3], [3.33, 12.71, 5.82], [1.09, 7.99, 6.32], [3.32, 10.16, 6.83], [1.08, 12.33, 7.35], [3.32, 7.59, 7.88], [1.08, 9.8, 8.34], [3.28, 11.96, 8.91], [1.08, 7.2, 9.4], [3.3, 9.43, 9.84], [1.08, 11.62, 10.51], [3.34, 13.68, 11.07], [1.11, 9.05, 11.26], [3.41, 11.41, 13.25], [1.14, 13.54, 12.67], [3.37, 8.82, 12.63], [1.17, 9.17, 14.05], [3.41, 13.84, 14.4], [1.24, 11.71, 14.92], [3.41, 9.53, 15.51], [1.17, 7.31, 15.96], [3.42, 12.05, 16.47], [1.17, 9.86, 17.02], [3.41, 7.68, 17.52], [1.17, 12.4, 18.01], [3.4, 10.21, 18.54], [1.16, 8.02, 19.04], [3.4, 12.74, 19.56], [1.15, 10.55, 20.06], [3.39, 8.37, 20.6], [1.15, 13.09, 21.09], [3.38, 10.89, 21.58], [1.14, 8.71, 22.14], [3.38, 13.45, 22.64], [1.13, 11.22, 23.07], [3.37, 9.04, 23.74], [1.13, 6.92, 24.17], [2.35, 3.84, 11.83]]}, "notes_on_the_results": {"doubts": ["For B as an interstitial, at the boundary: its highest hop along [33-1] moves 3 atoms at once, by 6.9 Å in all, in a cell only 8.2 Å wide, so its barrier may depend on that width."]}, "run_times": ["search for forms and paths on the learned potential PET-MAD, 17 runs (100 to 129 atoms): 2 to 1,377 s each on 8 vCPUs (AMD EPYC, Intel Xeon).", "search for forms and paths on the learned potential PET-MAD (101 atoms): 4,394 s on 16 vCPUs (AMD EPYC).", "force constants on the learned potential PET-MAD, from which DFT's optimiser starts, 12 runs (100 to 101 atoms): 27 to 123 s each on 8 vCPUs (AMD EPYC, Intel Xeon).", "r²SCAN relaxations of forms, paths and saddles in the DFT code, 14 runs (100 to 101 atoms): 13 to 165 s each on one H100.", "r²SCAN single point, with a search for lower electronic states, in the DFT code, 15 runs (100 to 101 atoms): 516 to 905 s each on 8 vCPUs (AMD EPYC, AMD EPYC 9755, Intel Xeon).", "PBEsol stresses of the perfect crystal, for its lattice, in the DFT code (1 atoms): 4 s on 16 vCPUs (AMD EPYC).", "PBEsol single point, with a search for lower electronic states, in the DFT code, 6 runs (100 to 101 atoms): 412 to 479 s each on 8 vCPUs (AMD EPYC 9755, Intel Xeon).", "RPBE stresses of the perfect crystal, for its lattice, in the DFT code (1 atoms): 5 s on 16 vCPUs (AMD EPYC).", "RPBE single point, with a search for lower electronic states, in the DFT code, 6 runs (100 to 101 atoms): 455 to 720 s each on 8 vCPUs (AMD EPYC 9755, Intel Xeon).", "r²SCAN relaxations of forms, paths and saddles in the DFT code, 3 runs (128 to 129 atoms): 159 to 241 s each on 8 vCPUs (AMD EPYC).", "r²SCAN single point, with a search for lower electronic states, in the DFT code, 2 runs (128 to 129 atoms): 28 to 30 s each on one H100.", "PBEsol single point, with a search for lower electronic states, in the DFT code, 2 runs (128 to 129 atoms): 14 to 16 s each on one H200.", "RPBE single point, with a search for lower electronic states, in the DFT code (128 atoms): 14 s on one H100.", "r²SCAN single point, with a search for lower electronic states, in the DFT code (129 atoms): 30 s on one H200.", "PBEsol single point, with a search for lower electronic states, in the DFT code (129 atoms): 17 s on one H100.", "RPBE single point, with a search for lower electronic states, in the DFT code, 2 runs (129 atoms): 15 to 21 s each on one H200.", "r²SCAN single point, with a search for lower electronic states, in the DFT code (128 atoms): 241 s on 16 vCPUs (AMD EPYC).", "PBEsol single point, with a search for lower electronic states, in the DFT code (128 atoms): 88 s on 16 vCPUs (AMD EPYC).", "RPBE single point, with a search for lower electronic states, in the DFT code (128 atoms): 81 s on 16 vCPUs (AMD EPYC)."]}